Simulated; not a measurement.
{"subject": "Diffusion of the Ta vacancy along the (10-13) twin boundary of TaN (WC type)", "series": ["Vacancies, alone or with a guest, diffusing along the (10-13) twin boundary of TaN (WC type), in which the moving element changes", "Diffusion of the Ta vacancy along grain boundaries of TaN (WC type), in which the boundary changes"], "method": "Plane-wave PAW r²SCAN, at a cutoff of 510 eV, with no spin–orbit coupling, zero-point energy, tunnelling or entropy. The periodic cell has 168 sites and one defect, 8.8 Å from its images. Its size is fixed, as are the atoms at its second boundary, 12.9 Å away. The perfect crystal's cell has 128 sites, and meshes that are about as dense. A learned potential proposed the defect's forms and the hops between them, some of several atoms at once, within about 4.5 Å of the boundary. An optimiser of ours then relaxed on r²SCAN's forces the forms that might be lowest, and the forms and saddles of the lowest routes, aiming at 0.03 eV/Å, on 6 k-points and with a Gaussian smearing of 0.25 eV. Those runs had no spin. Hops in which atoms pass from site to site in a ring round the cell were left out. Each relaxed hop was traced from end to end, in steps that move no atom by more than about 1 Å, so a short one may have no points but its ends and its top. No frequencies were calculated. Each energy is a single point on 30 k-points, with a search for lower electronic states, extrapolated from a smearing of 0.15 eV. There the program solves a few k-points and interpolates to the rest, and the search's trials take a coarser mesh. The other methods are such single points on r²SCAN's deciding structures, on 30 k-points, scaled to their own volume of TaN: PBEsol (480 eV, lengths × 0.9954) and RPBE (480 eV, lengths × 1.0098). Lengths, charges and moments are r²SCAN's. A route is a chain of hops that carries the defect on without end, at least partly along the named direction, and its migration barrier is its highest point over that defect's lowest form. Of the host's atoms only Ta was sent from site to site, so forms and routes with antisites weren't sought, though any that turned up count. They could raise or lower the barrier. The clean boundary has the crystal's composition, and a strongly bound defect may mean that a real one doesn't. Each migration barrier counts from the lowest state in its own cell, so where the boundary binds the mover it can have a higher one than the crystal and still carry more.", "known_errors": "In random cases without a gap, a second search, twice as hard and on another potential, changed the easiest direction's value by 0.03 eV on average (2% of the mean value), and by over 0.1 eV in 4 of 32, and the other direction's by 0.02 eV on average (1% of the mean value), and by over 0.1 eV in 3 of 32. In tests, mostly of metals' grain boundaries, a new search in a cell of about twice the area changed the easiest direction's value by 0.15 eV on average (8% of the mean value), and by over 0.1 eV in 7 of 12, and the other direction's by 0.13 eV on average (6% of the mean value), and by over 0.1 eV in 3 of 11. One ordered boundary or interface at 0 K isn't a real one, which is more disordered and has many routes.", "lab_check": "Too few measurements could be compared to pass or fail our migration barriers in conducting compounds. The mean error of r²SCAN was 1.56 eV for 3 loosely measured activation energies of guests in films of TiN (205% of their size, with all of ours too high). Such measurements disagree widely, and a film may have open gaps between its grains.", "clean_boundary": {"method": "r²SCAN", "crystal": "WC type", "disorientation_deg": 71.8, "energy_J_m2": 2.235, "excess_volume_A": 0.31, "roomiest_hole_radius_A": 2.03, "roomiest_hole_radius_in_the_bulk_A": 1.84, "repeat_in_coincidence_cells": 1, "found_by": "A search of 2,001 trials on interatomic potentials, ranked by the learned PET-MAD, varied the grains' slide, the boundary's number of atoms and its repeat, at the crystal's composition. r²SCAN relaxed the lowest candidates, and this is the lowest of those that ended soundly, or the simplest that ties with it."}, "in_the_perfect_crystal": [{"defect": "the Ta vacancy", "searched": {"PET-MAD": {"starts": 5, "forms": 2, "paths": 8}, "r²SCAN": {"forms": 2, "paths": 1}}, "forms": [{"form": "A", "emptiest_Ta_site_before_it_was_emptied": {"neighbours_A": {"N": [2.23, 2.23, 2.23, 2.23, 2.23, 2.23]}, "next_atom_beyond_those_A": 2.88, "Voronoi_volume_A3": 10.8}, "nearest_atom_to_that_site_now_A": 2.33, "over_the_lowest_form_eV": {"r²SCAN": 0.0}}, {"form": "B", "emptiest_Ta_site_before_it_was_emptied": {"neighbours_A": {"N": [2.23, 2.23, 2.23, 2.23, 2.23, 2.23]}, "next_atom_beyond_those_A": 2.88, "Voronoi_volume_A3": 10.8}, "nearest_atom_to_that_site_now_A": 1.45, "host_atoms_well_off_their_sites": 1, "over_the_lowest_form_eV": {"r²SCAN": 2.03}}], "main_hops": [{"hop": 1, "between_forms": ["A", "B"], "atoms_that_move_A": [["Ta", 1.32]], "Ta_at_the_top": {"neighbours_A": {"N": [1.99, 1.99, 1.99]}, "next_atom_beyond_those_A": 3.11, "Voronoi_volume_A3": 14.5, "Bader_charge_e": 1.78}, "top_over_its_two_ends_eV": {"r²SCAN": [2.05, 0.03]}, "top_over_the_lowest_form_eV": {"r²SCAN": 2.05}}], "lowest_route_in_any_direction": {"hops_in_a_repeat": 2, "repeat_A": 2.88, "highest_hop": 1, "migration_barrier_eV": {"r²SCAN": 2.05, "PBEsol": 1.88, "RPBE": 1.71}}}], "at_the_boundary": [{"defect": "the Ta vacancy", "searched": {"PET-MAD": {"starts": 42, "forms": 20, "paths": 161}, "r²SCAN": {"forms": 11, "paths": 6, "further_tops_looked_at": 1}}, "forms": [{"form": "A", "emptiest_Ta_site_before_it_was_emptied": {"height_A": 1.38, "neighbours_A": {"N": [2.19, 2.19, 2.19, 2.33]}, "next_atom_beyond_those_A": 2.8, "Voronoi_volume_A3": 13.1}, "nearest_atom_to_that_site_now_A": 2.25, "over_the_lowest_form_eV": {"r²SCAN": 0.0}}, {"form": "B", "emptiest_Ta_site_before_it_was_emptied": {"height_A": 4.03, "neighbours_A": {"N": [2.21, 2.21, 2.21, 2.23, 2.23, 2.28]}, "next_atom_beyond_those_A": 2.8, "Voronoi_volume_A3": 10.8}, "nearest_atom_to_that_site_now_A": 2.29, "over_the_lowest_form_eV": {"r²SCAN": 0.35}}, {"form": "C", "emptiest_Ta_site_before_it_was_emptied": {"height_A": 0.79, "neighbours_A": {"N": [2.19, 2.19, 2.23, 2.23, 2.25]}, "next_atom_beyond_those_A": 2.81, "Voronoi_volume_A3": 11.8}, "nearest_atom_to_that_site_now_A": 2.18, "over_the_lowest_form_eV": {"r²SCAN": 0.46}}, {"form": "D", "emptiest_Ta_site_before_it_was_emptied": {"height_A": 3.5, "neighbours_A": {"N": [2.13, 2.22, 2.22, 2.23, 2.23, 2.24]}, "next_atom_beyond_those_A": 2.87, "Voronoi_volume_A3": 10.6}, "nearest_atom_to_that_site_now_A": 2.22, "over_the_lowest_form_eV": {"r²SCAN": 0.8}}, {"form": "E", "emptiest_Ta_site_before_it_was_emptied": {"height_A": 1.66, "neighbours_A": {"N": [2.14, 2.14, 2.25, 2.26, 2.26, 2.44]}, "next_atom_beyond_those_A": 2.9, "Voronoi_volume_A3": 11.2}, "nearest_atom_to_that_site_now_A": 2.19, "over_the_lowest_form_eV": {"r²SCAN": 0.81}}, {"form": "F", "emptiest_Ta_site_before_it_was_emptied": {"height_A": 0.79, "neighbours_A": {"N": [2.19, 2.19, 2.23, 2.23, 2.25]}, "next_atom_beyond_those_A": 2.81, "Voronoi_volume_A3": 11.8}, "nearest_atom_to_that_site_now_A": 1.78, "host_atoms_well_off_their_sites": 1, "over_the_lowest_form_eV": {"r²SCAN": 0.89}}, {"form": "G", "emptiest_Ta_site_before_it_was_emptied": {"height_A": 4.38, "neighbours_A": {"N": [2.21, 2.21, 2.23, 2.24, 2.24, 2.24]}, "next_atom_beyond_those_A": 2.89, "Voronoi_volume_A3": 10.8}, "nearest_atom_to_that_site_now_A": 2.29, "over_the_lowest_form_eV": {"r²SCAN": 1.13}}, {"form": "H", "emptiest_Ta_site_before_it_was_emptied": {"height_A": 2.06, "neighbours_A": {"N": [2.18, 2.26, 2.26, 2.27, 2.27, 2.34]}, "next_atom_beyond_those_A": 2.94, "Voronoi_volume_A3": 11.3}, "nearest_atom_to_that_site_now_A": 2.33, "over_the_lowest_form_eV": {"r²SCAN": 1.27}}, {"form": "I", "emptiest_Ta_site_before_it_was_emptied": {"height_A": 3.15, "neighbours_A": {"N": [2.12, 2.12, 2.18, 2.21, 2.21, 2.21]}, "next_atom_beyond_those_A": 2.85, "Voronoi_volume_A3": 10.3}, "nearest_atom_to_that_site_now_A": 2.16, "over_the_lowest_form_eV": {"r²SCAN": 1.6}}, {"form": "J", "emptiest_Ta_site_before_it_was_emptied": {"height_A": 0.38, "neighbours_A": {"N": [2.16, 2.16, 2.23, 2.23, 2.32, 2.46]}, "next_atom_beyond_those_A": 2.91, "Voronoi_volume_A3": 11.9}, "nearest_atom_to_that_site_now_A": 2.26, "over_the_lowest_form_eV": {"r²SCAN": 1.7}}, {"form": "K", "emptiest_Ta_site_before_it_was_emptied": {"height_A": 1.66, "neighbours_A": {"N": [2.14, 2.14, 2.25, 2.26, 2.26, 2.44]}, "next_atom_beyond_those_A": 2.9, "Voronoi_volume_A3": 11.2}, "nearest_atom_to_that_site_now_A": 1.89, "host_atoms_well_off_their_sites": 1, "over_the_lowest_form_eV": {"r²SCAN": 1.79}}], "main_hops": [{"hop": 1, "between_forms": ["C", "F"], "atoms_that_move_A": [["Ta", 1.74]], "Ta_at_the_top": {"height_A": 0.94, "neighbours_A": {"N": [1.96, 2.04, 2.26]}, "next_atom_beyond_those_A": 2.55, "Voronoi_volume_A3": 13.3, "Bader_charge_e": 1.68}, "top_over_its_two_ends_eV": {"r²SCAN": [1.95, 1.52]}, "top_over_the_lowest_form_eV": {"r²SCAN": 2.41}}, {"hop": 2, "between_forms": ["A", "C"], "atoms_that_move_A": [["Ta", 2.67]], "Ta_at_the_top": {"height_A": 0.64, "neighbours_A": {"N": [2.19, 2.28, 2.45], "Ta": [2.59, 2.7, 2.77]}, "next_atom_beyond_those_A": 2.89, "Voronoi_volume_A3": 14.8, "Bader_charge_e": 1.08, "moment_muB": 0.08}, "top_over_its_two_ends_eV": {"r²SCAN": [2.7, 2.24]}, "top_over_the_lowest_form_eV": {"r²SCAN": 2.7}}, {"hop": 3, "between_forms": ["A", "J"], "atoms_that_move_A": [["Ta", 2.96]], "Ta_at_the_top": {"height_A": 0.76, "neighbours_A": {"N": [2.1, 2.37, 2.6], "Ta": [2.65, 2.7]}, "next_atom_beyond_those_A": 2.91, "Voronoi_volume_A3": 15.5, "Bader_charge_e": 1.18, "moment_muB": 0.07}, "top_over_its_two_ends_eV": {"r²SCAN": [3.15, 1.45]}, "top_over_the_lowest_form_eV": {"r²SCAN": 3.15}}, {"hop": 4, "between_forms": ["K", "J"], "atoms_that_move_A": [["Ta", 1.84]], "Ta_at_the_top": {"height_A": 0.81, "neighbours_A": {"N": [2.0, 2.0, 2.01]}, "next_atom_beyond_those_A": 2.76, "Voronoi_volume_A3": 13.1, "Bader_charge_e": 1.97, "moment_muB": 0.01}, "top_over_its_two_ends_eV": {"r²SCAN": [1.54, 1.64]}, "top_over_the_lowest_form_eV": {"r²SCAN": 3.33}}, {"hop": 5, "between_forms": ["E", "C"], "atoms_that_move_A": [["Ta", 2.91]], "Ta_at_the_top": {"height_A": 1.04, "neighbours_A": {"N": [1.99, 1.99]}, "next_atom_beyond_those_A": 2.33, "Voronoi_volume_A3": 13.0, "Bader_charge_e": 1.96}, "top_over_its_two_ends_eV": {"r²SCAN": [2.54, 2.89]}, "top_over_the_lowest_form_eV": {"r²SCAN": 3.35}}], "lowest_route_along_[1-210]": {"hops_in_a_repeat": 2, "repeat_A": {"[1-210]": 2.94, "[30-3-2]": 0.0}, "highest_hop": 1, "migration_barrier_eV": {"r²SCAN": 2.41, "PBEsol": 2.41, "RPBE": 2.13}}, "lowest_route_along_[30-3-2]": {"hops_in_a_repeat": 5, "repeat_A": {"[1-210]": 4.4, "[30-3-2]": 8.16}, "highest_hop": 5, "migration_barrier_eV": {"r²SCAN": 3.35, "PBEsol": 3.49, "RPBE": 3.03}}}], "result": {"in the perfect crystal": {"migration_barrier_eV": {"r²SCAN": 2.05, "PBEsol": 1.88, "RPBE": 1.71}}, "along [1-210]": {"migration_barrier_eV": {"r²SCAN": 2.41, "PBEsol": 2.41, "RPBE": 2.13}}, "along [30-3-2]": {"migration_barrier_eV": {"r²SCAN": 3.35, "PBEsol": 3.49, "RPBE": 3.03}}, "segregation_energy_eV_negative_if_bound": {"r²SCAN": -1.29, "PBEsol": -1.32, "RPBE": -1.06}, "easiest_top_over_the_lowest_state_in_the_perfect_crystal_eV": {"r²SCAN": 1.12, "PBEsol": 1.09, "RPBE": 1.07}, "easiest_direction_less_the_perfect_crystal_eV": {"r²SCAN": 0.35, "PBEsol": 0.53, "RPBE": 0.41}, "agreement": "The methods agree on the sign. In r²SCAN, PBEsol and RPBE the migration barrier is higher along the boundary. They span 0.18 eV, or 34% of the largest.", "with_the_segregation_energy_counted": {"about": "That difference plus the segregation energy is the change in the activation energy of the flux that this defect carries, while it's dilute and in equilibrium with the perfect crystal. A strongly bound one soon fills its sites, and then gains less. Another defect may carry more.", "easiest_direction_less_the_perfect_crystal_eV": {"r²SCAN": -0.94, "PBEsol": -0.78, "RPBE": -0.64}, "agreement": "The methods agree on the sign. In r²SCAN, PBEsol and RPBE that flux has a lower activation energy along the boundary. They span 0.30 eV, or 32% of the largest."}, "log10_rates": {"about": "The common logarithm of (kT/h) exp(−E/kT), per second, with that migration barrier as E. The prefactor is assumed, and entropies and correlation are left out, so it may be off by a few powers of ten. It's for a defect that is already there.", "at_100_C": {"easiest direction": {"r²SCAN": -19.7, "PBEsol": -19.7, "RPBE": -15.9, "spread": 3.8}, "perfect crystal": {"r²SCAN": -14.8, "PBEsol": -12.5, "RPBE": -10.2, "spread": 4.6}}, "at_400_C": {"easiest direction": {"r²SCAN": -4.9, "PBEsol": -4.9, "RPBE": -2.8, "spread": 2.1}, "perfect crystal": {"r²SCAN": -2.2, "PBEsol": -0.9, "RPBE": 0.3, "spread": 2.5}}}}, "structures": {"of": "the Ta vacancy, at the boundary, relaxed in r²SCAN", "cell_A": [[8.8095, 0.0, 0.0], [4.4048, 8.1564, 0.0], [0.0, 0.0, 25.8079]], "boundary_at_z_A": 12.9, "symbols": "N N N N N N N N N N N N Ta Ta Ta Ta Ta Ta Ta Ta Ta Ta Ta Ta N N N N N N N N N N N N N N N N N N N N N N N N N N N N N N N N N N N N N N N N N N N N N N N N N N N N N N N N N N N N N N N N N N N N N N N N Ta Ta Ta Ta Ta Ta Ta Ta Ta Ta Ta Ta Ta Ta Ta Ta Ta Ta Ta Ta Ta Ta Ta Ta Ta Ta Ta Ta Ta Ta Ta Ta Ta Ta Ta Ta Ta Ta Ta Ta Ta Ta Ta Ta Ta Ta Ta Ta Ta Ta Ta Ta Ta Ta Ta Ta Ta Ta Ta Ta Ta Ta Ta Ta Ta Ta Ta Ta Ta Ta Ta", "lowest_form_A": [[1.47, 7.65, 0.39], [1.47, 2.01, 1.63], [2.94, 4.47, 24.13], [1.47, 2.12, 24.96], [4.4, 7.65, 0.39], [4.4, 2.01, 1.63], [5.87, 4.47, 24.13], [4.4, 2.12, 24.96], [7.34, 7.65, 0.39], [7.34, 2.01, 1.63], [8.81, 4.47, 24.13], [7.34, 2.12, 24.96], [2.94, 3.13, 0.38], [1.47, 5.54, 1.38], [2.94, 0.81, 24.15], [2.94, 6.53, 25.02], [5.87, 3.13, 0.38], [4.4, 5.54, 1.38], [5.87, 0.81, 24.15], [5.87, 6.53, 25.02], [8.81, 3.13, 0.38], [7.34, 5.54, 1.38], [8.81, 0.81, 24.15], [8.81, 6.53, 25.02], [2.94, 4.28, 2.41], [1.47, 6.74, 3.22], [1.47, 0.93, 4.17], [2.94, 3.31, 5.09], [1.47, 5.72, 5.96], [2.94, 8.08, 6.88], [2.94, 2.31, 7.78], [1.47, 4.7, 8.65], [2.94, 7.09, 9.58], [2.94, 1.33, 10.49], [1.49, 3.7, 11.3], [2.94, 6.06, 12.07], [2.94, 0.54, 13.24], [2.94, 6.14, 14.52], [1.38, 3.95, 15.29], [2.94, 1.37, 16.15], [2.94, 7.25, 17.05], [1.48, 4.85, 17.94], [2.94, 2.45, 18.8], [1.47, 0.09, 19.75], [1.47, 5.86, 20.64], [2.94, 3.48, 21.51], [1.47, 1.09, 22.45], [1.47, 6.85, 23.37], [5.87, 4.28, 2.41], [4.4, 6.74, 3.22], [4.4, 0.93, 4.17], [5.87, 3.31, 5.09], [4.4, 5.72, 5.96], [5.87, 8.08, 6.88], [5.87, 2.31, 7.78], [4.4, 4.7, 8.65], [5.87, 7.08, 9.59], [5.86, 1.32, 10.51], [4.38, 3.7, 11.3], [5.86, 6.04, 12.09], [5.88, 0.55, 13.31], [5.88, 6.2, 14.54], [4.5, 3.95, 15.29], [5.86, 1.43, 16.1], [5.87, 7.24, 17.07], [4.39, 4.85, 17.94], [5.87, 2.45, 18.84], [4.41, 0.09, 19.75], [4.4, 5.86, 20.64], [5.87, 3.47, 21.52], [4.41, 1.09, 22.45], [4.4, 6.85, 23.37], [8.81, 4.28, 2.41], [7.34, 6.74, 3.22], [7.34, 0.93, 4.17], [8.81, 3.31, 5.09], [7.34, 5.72, 5.96], [8.81, 8.08, 6.88], [8.81, 2.31, 7.78], [7.34, 4.7, 8.65], [8.81, 7.08, 9.59], [8.82, 1.32, 10.51], [7.34, 3.7, 11.25], [8.83, 6.04, 12.09], [8.81, 0.55, 13.31], [8.81, 6.2, 14.54], [7.34, 3.92, 15.31], [8.83, 1.43, 16.1], [8.82, 7.24, 17.07], [7.34, 4.86, 17.98], [8.81, 2.45, 18.84], [7.34, 0.09, 19.75], [7.34, 5.87, 20.65], [8.81, 3.47, 21.52], [7.34, 1.09, 22.45], [7.34, 6.85, 23.37], [2.94, 8.03, 2.07], [2.94, 2.23, 3.16], [1.47, 4.62, 4.04], [2.94, 7.02, 4.88], [2.94, 1.22, 5.83], [1.47, 3.61, 6.73], [2.94, 6.0, 7.62], [2.94, 0.22, 8.55], [1.47, 2.6, 9.44], [2.94, 4.95, 10.32], [1.46, 7.38, 11.28], [1.48, 1.7, 12.17], [1.42, 4.98, 13.27], [1.52, 0.16, 14.94], [1.47, 5.94, 16.03], [2.94, 3.5, 16.76], [1.48, 1.14, 17.75], [1.47, 6.95, 18.7], [2.94, 4.55, 19.57], [1.47, 2.17, 20.49], [1.47, 7.96, 21.42], [2.94, 5.57, 22.29], [1.47, 3.23, 23.19], [5.87, 8.03, 2.07], [5.87, 2.23, 3.16], [4.4, 4.62, 4.04], [5.87, 7.02, 4.88], [5.87, 1.22, 5.83], [4.4, 3.61, 6.73], [5.87, 6.0, 7.62], [5.87, 0.22, 8.55], [4.4, 2.6, 9.44], [5.87, 4.95, 10.32], [4.41, 7.38, 11.28], [4.39, 1.7, 12.17], [4.45, 4.98, 13.27], [5.88, 2.66, 14.3], [4.36, 0.16, 14.94], [4.41, 5.94, 16.03], [5.88, 3.57, 16.92], [4.39, 1.14, 17.75], [4.4, 6.95, 18.7], [5.87, 4.56, 19.6], [4.4, 2.17, 20.49], [4.4, 7.96, 21.42], [5.87, 5.57, 22.3], [4.4, 3.23, 23.19], [8.81, 8.03, 2.07], [8.81, 2.23, 3.16], [7.34, 4.62, 4.04], [8.81, 7.02, 4.88], [8.81, 1.22, 5.83], [7.34, 3.61, 6.73], [8.81, 6.0, 7.62], [8.81, 0.22, 8.55], [7.34, 2.6, 9.43], [8.81, 4.95, 10.32], [7.34, 7.39, 11.27], [7.34, 1.64, 12.14], [7.34, 5.06, 13.32], [8.8, 2.66, 14.3], [7.34, 0.15, 14.96], [7.34, 5.97, 16.06], [8.81, 3.57, 16.92], [7.34, 1.15, 17.76], [7.34, 6.95, 18.72], [8.81, 4.56, 19.6], [7.34, 2.17, 20.49], [7.34, 7.96, 21.42], [8.81, 5.57, 22.3], [7.34, 3.24, 23.19]], "top_of_the_easiest_route_A": [[1.47, 7.65, 0.39], [1.47, 2.01, 1.63], [2.94, 4.47, 24.13], [1.47, 2.12, 24.96], [4.4, 7.65, 0.39], [4.4, 2.01, 1.63], [5.87, 4.47, 24.13], [4.4, 2.12, 24.96], [7.34, 7.65, 0.39], [7.34, 2.01, 1.63], [8.81, 4.47, 24.13], [7.34, 2.12, 24.96], [2.94, 3.13, 0.38], [1.47, 5.54, 1.38], [2.94, 0.81, 24.15], [2.94, 6.53, 25.02], [5.87, 3.13, 0.38], [4.4, 5.54, 1.38], [5.87, 0.81, 24.15], [5.87, 6.53, 25.02], [8.81, 3.13, 0.38], [7.34, 5.54, 1.38], [8.81, 0.81, 24.15], [8.81, 6.53, 25.02], [2.94, 4.28, 2.41], [1.47, 6.74, 3.21], [1.47, 0.93, 4.16], [2.94, 3.32, 5.08], [1.47, 5.72, 5.95], [2.94, 8.09, 6.85], [2.93, 2.31, 7.76], [1.47, 4.7, 8.65], [2.93, 7.1, 9.56], [2.98, 1.26, 10.32], [1.53, 3.82, 11.29], [2.96, 6.12, 12.05], [2.92, 0.59, 13.31], [2.94, 6.13, 14.54], [1.46, 3.87, 15.32], [2.92, 1.37, 16.15], [2.93, 7.22, 17.07], [1.46, 4.84, 17.98], [2.93, 2.43, 18.85], [1.46, 0.08, 19.76], [1.46, 5.86, 20.65], [2.93, 3.47, 21.53], [1.47, 1.09, 22.46], [1.47, 6.85, 23.37], [5.88, 4.28, 2.4], [4.41, 6.74, 3.21], [4.41, 0.93, 4.16], [5.88, 3.32, 5.08], [4.41, 5.73, 5.94], [5.88, 8.09, 6.85], [5.89, 2.32, 7.74], [4.42, 4.72, 8.62], [5.87, 7.12, 9.57], [5.89, 1.34, 10.39], [4.49, 3.84, 11.2], [5.88, 6.11, 12.07], [5.91, 0.53, 13.35], [5.87, 6.13, 14.54], [4.39, 3.86, 15.32], [5.86, 1.41, 16.11], [5.87, 7.22, 17.07], [4.4, 4.84, 17.98], [5.87, 2.44, 18.84], [4.4, 0.08, 19.76], [4.4, 5.86, 20.65], [5.87, 3.47, 21.53], [4.4, 1.09, 22.46], [4.4, 6.85, 23.37], [8.81, 4.28, 2.41], [7.34, 6.74, 3.21], [7.34, 0.93, 4.16], [8.82, 3.32, 5.09], [7.35, 5.72, 5.95], [8.81, 8.09, 6.85], [8.82, 2.32, 7.78], [7.36, 4.72, 8.64], [8.82, 7.1, 9.57], [8.74, 1.3, 10.4], [7.34, 3.73, 11.26], [8.79, 6.13, 12.07], [8.75, 0.6, 13.3], [8.81, 6.12, 14.52], [7.34, 3.84, 15.27], [8.81, 1.42, 16.1], [8.81, 7.22, 17.06], [7.34, 4.84, 17.98], [8.8, 2.44, 18.84], [7.34, 0.08, 19.76], [7.34, 5.86, 20.65], [8.81, 3.47, 21.53], [7.34, 1.09, 22.46], [7.34, 6.85, 23.37], [2.94, 8.03, 2.06], [2.94, 2.23, 3.15], [1.47, 4.62, 4.03], [2.94, 7.02, 4.87], [2.94, 1.23, 5.82], [1.47, 3.61, 6.74], [2.94, 6.0, 7.6], [2.94, 0.21, 8.51], [1.47, 2.58, 9.51], [2.94, 5.0, 10.28], [1.46, 7.43, 11.26], [1.48, 5.0, 13.25], [2.91, 2.56, 14.36], [1.45, 0.12, 14.94], [1.46, 5.91, 16.05], [2.93, 3.53, 16.95], [1.46, 1.13, 17.78], [1.46, 6.94, 18.72], [2.93, 4.55, 19.62], [1.46, 2.16, 20.5], [1.47, 7.95, 21.42], [2.94, 5.57, 22.3], [1.47, 3.23, 23.19], [5.87, 8.03, 2.06], [5.88, 2.23, 3.15], [4.41, 4.62, 4.03], [5.88, 7.02, 4.87], [5.88, 1.22, 5.82], [4.41, 3.62, 6.71], [5.88, 6.01, 7.6], [5.88, 0.23, 8.52], [4.43, 2.61, 9.36], [5.9, 5.02, 10.29], [4.39, 7.46, 11.27], [3.7, 2.22, 11.96], [4.43, 5.1, 13.31], [5.82, 2.58, 14.26], [4.41, 0.12, 14.94], [4.4, 5.92, 16.06], [5.87, 3.53, 16.92], [4.4, 1.13, 17.77], [4.4, 6.94, 18.72], [5.87, 4.55, 19.61], [4.4, 2.16, 20.5], [4.4, 7.95, 21.42], [5.87, 5.57, 22.3], [4.4, 3.23, 23.19], [8.81, 8.03, 2.06], [8.81, 2.23, 3.15], [7.34, 4.62, 4.03], [8.81, 7.02, 4.87], [8.81, 1.23, 5.82], [7.35, 3.62, 6.72], [8.82, 6.0, 7.61], [8.8, 0.23, 8.52], [7.35, 2.61, 9.41], [8.82, 4.97, 10.32], [7.36, 7.5, 11.34], [7.29, 1.59, 12.08], [7.36, 5.03, 13.27], [8.81, 2.56, 14.25], [7.33, 0.12, 14.97], [7.34, 5.91, 16.04], [8.8, 3.53, 16.91], [7.34, 1.13, 17.77], [7.34, 6.93, 18.72], [8.8, 4.55, 19.61], [7.34, 2.16, 20.5], [7.34, 7.95, 21.42], [8.81, 5.57, 22.3], [7.34, 3.23, 23.19]]}, "run_times": ["search for forms and paths on the learned potential PET-MAD (167 atoms): 853 s on 16 vCPUs (AMD EPYC).", "r²SCAN relaxations of forms, paths and saddles in the DFT code, 8 runs (167 atoms): 28 to 140 s each on one H100.", "force constants on the learned potential PET-MAD, from which DFT's optimiser starts, 6 runs (167 atoms): 75 to 169 s each on 8 vCPUs (AMD EPYC, Intel Xeon).", "search for forms and paths on the learned potential PET-MAD, 7 runs (127 to 167 atoms): 2 to 460 s each on 8 vCPUs (AMD EPYC, Intel Xeon).", "r²SCAN single point, with a search for lower electronic states, in the DFT code, 19 runs (127 to 167 atoms): 50 to 157 s each on one H100.", "PBEsol stresses of the perfect crystal, for its lattice, in the DFT code (2 atoms): 7 s on 16 vCPUs (AMD EPYC).", "PBEsol single point, with a search for lower electronic states, in the DFT code, 6 runs (127 to 167 atoms): 27 to 48 s each on one H100.", "RPBE stresses of the perfect crystal, for its lattice, in the DFT code (2 atoms): 10 s on 16 vCPUs (AMD EPYC).", "RPBE single point, with a search for lower electronic states, in the DFT code, 6 runs (127 to 167 atoms): 28 to 52 s each on one H100.", "r²SCAN single point, with a search for lower electronic states, in the DFT code, 2 runs (128 to 168 atoms): 491 to 1,312 s each on 16 vCPUs (AMD EPYC, Intel Xeon).", "PBEsol single point, with a search for lower electronic states, in the DFT code, 2 runs (128 to 168 atoms): 308 to 972 s each on 16 vCPUs (AMD EPYC).", "RPBE single point, with a search for lower electronic states, in the DFT code, 2 runs (128 to 168 atoms): 261 to 596 s each on 16 vCPUs (AMD EPYC, AMD EPYC 9R45).", "r²SCAN relaxations of forms, paths and saddles in the DFT code, 3 runs (127 atoms): 670 to 1,045 s each on 8 vCPUs (AMD EPYC 9755)."]}